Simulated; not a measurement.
{"formula": "Sc8Te", "space_group": "P-62m", "property": "plasma frequency and Fermi velocity", "method": {"name": "r²SCAN", "program": "The DFT code and BoltzTraP2 26.3.1", "known_error": "In our tests on 28 metals, its plasma frequencies missed the measured ones by 13% in the median and were mostly too high, most of all in the magnets Fe and FeSn, at 1.7 and 2.6 times the measured."}, "notes": ["BoltzTraP2 interpolated the bands from 224 irreducible k-points. The sums over the Fermi surface are at 300 K, without spin–orbit coupling. The plasma frequency is Drude's, unscreened. All electrons are taken to have one mean free path λ, which isn't calculated. Correlations that make electrons heavier are left out."], "structure": {"cell": {"a": 8.477, "c": 3.535}, "sites": [["Sc", "2c", "1/3", "2/3", 0], ["Sc", "3f", 0.2801, 0, 0], ["Sc", "3g", 0.6141, 0, 0.5], ["Te", "1b", 0, 0, 0.5]], "relaxed_in": "r²SCAN", "starting_structure": "a guess, made by putting other elements into another crystal's structure, and relaxing or resizing it with learned potentials"}, "values": {"plasma_frequency_eV": 2.38, "rms_fermi_velocity_1e5_m_per_s": 2.3, "resistivity_times_mean_free_path_1e-16_ohm_m2": 21.3, "lowest_plasma_frequency_eV": 1.21, "highest_plasma_frequency_eV": 3.74, "resistivity_times_mean_free_path_along_best_axis_1e-16_ohm_m2": 9.22, "resistivity_times_mean_free_path_along_worst_axis_1e-16_ohm_m2": 62.4}, "ground_state": {"method": "r²SCAN", "program": "dft", "energy_above_hull_meV_per_atom": 12, "magnetic_order": "none"}, "notes_on_the_results": {"notes": ["The plasma frequency is 1.21 eV in the ab plane and 3.74 along c, with a root mean square of 2.38. On their own k-mesh, these sums have 1.00 states per eV and atom at the Fermi level.", "The resistivity times λ is 62.4 × 10⁻¹⁶ Ω m² in the ab plane and 9.22 along c, with a harmonic mean of 21.3."]}, "run_times": {"this_property": ["r²SCAN single point with band energies (9 atoms, 275 k-points, bands at 49 k-points): 25 s on 4 vCPUs (AMD EPYC).", "r²SCAN single point with band energies, 4 runs (9 atoms, 275 k-points): from 10 s (bands at 100 k-points) to 25 s (bands at 320 k-points) on 16 vCPUs (AMD EPYC), summing to 70 s.", "BoltzTraP2, band interpolation and Boltzmann transport, 3 runs (9 atoms, 8 bands): from 3 s (49 irreducible k-points) to 4 s (100 irreducible k-points) on 4 vCPUs (AMD EPYC), summing to 10 s.", "Together these used 21 vCPU-minutes."]}}